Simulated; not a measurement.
{"reaction": "Cu(dmap)2 + CH3 → Cu(CH3N(CH3)CH2CH(CH2)O)(dmap) + CH4", "what": "Abstraction in the gas: CH3 takes H from C.", "abbreviations": {"dmap": "1-dimethylamino-2-propoxide, C5H12NO"}, "about": "One reaction of two uncharged molecules in the gas. The first is a precursor for atomic layer or chemical vapour deposition, a fragment of one or the product of its earlier exchanges, and the other a co-reactant, etchant, by-product or radical that it may meet. Such reactions run where doses overlap, and are only analogues of those on a surface. The reaction was listed by rule, so the same pair may react faster in another way, and its molecules may never have been made. Each is taken as a monomer, though some, such as BH3 and many of Al's, dimerise. Formulas show which atoms are joined, and no multiple bonds.", "method": {"program": "PySCF 2.15.1, in Gaussian basis sets with density fitting. Elements beyond Kr have scalar-relativistic core potentials, and lighter ones no relativity.", "search": "The learned potential OrbMol-v2 searched each molecule's shapes, conformers and spins. It sought the path from random guesses with the bonds half made, and by drawing the free molecules together, and followed each saddle down on both sides. Isomers of one complex are taken to interconvert freely.", "structures": "The lowest few forms of each molecule and the lowest path's saddles were relaxed in ωB97X-D3(BJ), in def2-TZVP with def2-SVP on C and H. So were that path's intermediates, and the reactants' complex and the deepest one where the potential binds them by over 34 kJ/mol, in one whole spin. That functional also gave the harmonic vibrations (by finite differences), the dipoles, the Mayer bond orders and the Hirshfeld charges, whose free atoms are spherical, spin-restricted Hartree–Fock ones.", "energies": "Single points on those structures in def2-TZVPD, with no counterpoise correction. ωB97M-V is the main method, and each molecule has the spin that is lowest in it. Open shells are unrestricted, and so is a singlet saddle, pair's complex or molecule with a partly filled d shell, where ωB97X-D3(BJ) finds that lower. Those states were tested for stability only in that functional, from which the others start. The d⁰ molecules of Cr, Ru and Os were tested too, unless a doubt says otherwise, but are taken as open shells only where all four functionals prefer that by 8 kJ/mol or more, since exact exchange favours it. Other singlet molecules are restricted and untested. r²SCAN has no exact exchange, and usually puts barriers too low. Spin–orbit coupling is left out, but for the levels of free O, OH and halogen atoms, which are from separate first-order PBE0 runs in our DFT code.", "thermal_terms": "Ideal gases at 1 bar, of rigid rotors with unscaled harmonic vibrations, each in one conformer. The entropy of modes under about 100 cm⁻¹ is damped by Grimme's formula. All the methods share these terms."}, "known_errors": ["Against measurements on small molecules, ωB97M-V missed three of our five marks. Its reaction enthalpies are off by 7 kJ/mol on average (8%) in 27 cases with no transition metal, which passed, and by 20 (24%) in 14 with one, which missed. Its 16 rates of abstraction are off threefold on average, which passed. Its 12 other rates are off twentyfold, and their changes between like cases by 106%, which missed. The worst are its only two of transition metals: Ti(NMe2)4 with NH3 is ten million times too slow, for no known reason, and Fe(CO)4 with H2, which changes spin, 20,000 times too fast. Its 20 activation energies are off by 7 kJ/mol (42%), which missed. In that order CCSD(T), which lacks that Ti case, is off by 6%, 16%, elevenfold, eightfold and 21%. Four more cases have no calculated rate. Nearly all the rates are of silanes and germanes, and none is of Mo, W, Ru, Rh or Ir, nor of an exchange between centres, a silylation, an addition to an oxo or a transfer of O.", "In 47 random cases with a rate, most of them small, a separate search from other random starts gave one over ten times higher in 1 (2%), by 300,000 times, and over ten times lower in 2.", "DFT refines only the potential's lowest saddle for a stage, unless that fails. "], "molecules": {"Cu(dmap)2": {"spin": "doublet", "reacting_bonds": ["C–H 1.10 Å, order 0.96"], "charges_e": ["Cu +0.57", "C -0.13"], "dipole_D": 0.18, "symmetry_number": 2}, "CH3": {"spin": "doublet", "dipole_D": 0.0, "symmetry_number": 6}, "Cu(CH3N(CH3)CH2CH(CH2)O)(dmap)": {"spin": "singlet", "other_spins_over_it_kJ_mol": {"triplet": {"ωB97M-V": 16.6, "PW6B95-D3(BJ)": 24.0, "PBE0-D3(BJ)": 19.5, "r²SCAN-D4": 42.9}}, "charges_e": ["Cu +0.57"], "dipole_D": 2.84, "symmetry_number": 1}, "CH4": {"spin": "singlet", "reacting_bonds": ["C–H 1.10 Å, order 1.00"], "dipole_D": 0.0, "symmetry_number": 12}}, "reaction_enthalpy_at_298_K_kJ_mol": {"ωB97M-V": -19.0, "PW6B95-D3(BJ)": -29.9, "PBE0-D3(BJ)": -24.3, "r²SCAN-D4": -46.4, "range": "27.4 kJ/mol, 92% of their mean size", "signs": "agree"}, "of_which_zero_point_kJ_mol": 8.1, "reaction_entropy_at_298_K_J_mol_K": -12.6, "ωB97M-V_reaction_free_energy_at_1_bar_kJ_mol": {"100 °C": -13.9, "200 °C": -11.8, "300 °C": -9.4, "400 °C": -6.8}, "paths": [{"whole_spin": "singlet", "tries": 224, "path": "The lowest found, which DFT didn't confirm whole, so it has no rate. A lower one may exist.", "stages": [{"no_saddle_in_DFT": "The potential has one between the reactants' complex and the products' complex. Its run crashed, or ran out of time or memory."}], "lowest_complexes_found": [{"what": "the reactants' complex", "enthalpy_over_the_free_reactants_at_298_K_kJ_mol": {"signs": "agree"}, "entropy_at_298_K_J_mol_K": -157.3, "parting": ["C–H 1.10 Å, order 0.96"], "forming": ["C–H 3.40 Å, order 0.00"], "other_bonds_between_the_two": ["Cu–C 1.91 Å, order 0.99"], "charge_on_the_first_reactants_atoms_e": 0.08}]}], "doubts": ["Some of these results are doubtful; see the notes after them."], "notes_on_the_results": {"doubts": ["In ωB97X-D3(BJ) Cu(CH3N(CH3)CH2CH(CH2)O)(dmap) has a singlet form at least 123 kJ/mol lower, in which one C–H bond has parted and a new C–H bond has formed, so it may not last."]}, "run_times": ["search over shapes, conformers and spins, with the learned potential OrbMol-v2, 2 runs (38 to 39 atoms): 197 to 444 s each on 16 vCPUs (AMD EPYC).", "ωB97X-D3(BJ) relaxations and vibrations, and single points in four functionals, in PySCF (39 atoms): 6,426 s on 32 vCPUs (AMD EPYC).", "search over shapes, conformers and spins, with the learned potential OrbMol-v2, 2 runs (4 to 5 atoms): 9 to 13 s each on 4 vCPUs (AMD EPYC, Intel Xeon).", "ωB97X-D3(BJ) relaxations and vibrations, and single points in four functionals, in PySCF, 2 runs (4 to 5 atoms): 15 to 17 s each on 4 vCPUs (AMD EPYC).", "ωB97X-D3(BJ) relaxations and vibrations, and single points in four functionals, in PySCF (38 atoms): 13,454 s on 16 vCPUs (AMD EPYC).", "search for a reaction's path, with the learned potential OrbMol-v2 (43 atoms): 4,284 s on 16 vCPUs (AMD EPYC).", "a saddle search in PySCF, with no result as it passed its time limit: 60,004 s on 32 vCPUs (AMD EPYC).", "a saddle search in PySCF, with no result as it passed its time limit: 60,004 s on 60 vCPUs (AMD EPYC).", "ωB97X-D3(BJ) relaxation of a complex, its vibrations, and single points in four functionals, in PySCF (43 atoms): 7,051 s on 32 vCPUs (AMD EPYC).", "search for a reaction's path, with the learned potential OrbMol-v2 (43 atoms): 1,290 s on 32 vCPUs (Intel Xeon)."]}